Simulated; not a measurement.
{"formula": "FrCl5", "space_group": "C2/m", "property": "band gap", "method": {"name": "HSE06, without phonons or spin–orbit coupling, but for the values that name the coupling", "program": "dft", "known_error": "In our tests on 150 semiconductors to which it gave 1 to 4 eV, HSE06 missed the measured gap by 0.3 eV on average, and was up to about 1 eV too narrow in ionic ones."}, "notes": ["The change that spin–orbit coupling makes to the gap is from HSE06 made self-consistent with it.", "Coordinates of k are in the reciprocal axes of the conventional cell.", "The remaining notes are on the crystal's structure and ground state.", "Nearly all the compounds of Fr from which the hull is built are copies of like elements' compounds, so a missing competing phase is likelier than usual.", "DFT overbinds the Cl₃⁻ ion. In our test of the free ion, Cl⁻ and Cl₂ bind by 1.07 eV in CCSD(T), but by 1.50 in r²SCAN and 1.29 in HSE06. So a crystal that holds it can seem more stable than it is, by about that difference for each ion. In our tests on three salts of Br₃⁻ and I₃⁻, which are measured from the solid halogens, r²SCAN and HSE06 differed by under 0.1 eV, against 0.6 to 0.7 for those of F₃⁻."], "caution": "The crystal's structure or ground state is in some doubt; see the notes after the results.", "structure": {"cell": {"a": 9.266, "b": 6.651, "c": 7.421, "beta": 126.18}, "sites": [["Fr", "2a", 0, 0, 0], ["Cl", "2c", 0, 0, 0.5], ["Cl", "4i", 0.285, 0, 0.8228], ["Cl", "4i", 0.4442, 0, 0.5856]], "relaxed_in": "r²SCAN+rVV10", "starting_structure": "a guess, made by putting other elements into another crystal's structure, with its cell estimated from like compounds, by learned potentials and a fit to DFT's volumes"}, "values": {"band_gap_eV": 3.51, "gap_type": "indirect, but nearly direct", "valence_top_at": "zone-boundary point k = (0.5, 0.5, −0.5)", "conduction_bottom_at": "zone-boundary point k = (0, 0, 0.5)", "least_direct_gap_eV": 3.53, "least_direct_gap_at": "zone-boundary point k = (1, 0, −0.5)", "band_gap_with_spin_orbit_eV": 3.5, "least_direct_gap_with_spin_orbit_eV": 3.52}, "ground_state": {"method": "r²SCAN+rVV10", "program": "dft", "energy_above_hull_meV_per_atom": 0, "band_gap_eV": 2.5, "band_gap_with_spin_orbit_eV": 2.5, "magnetic_order": "none"}, "notes_on_the_results": {"notes": ["The remaining notes are on the crystal's structure and ground state.", "The crystal's relaxation began in space group Cm with 6 atoms in the primitive cell, and ended within 0.03 Å of the higher symmetry of space group C2/m.", "The crystal's strongest bonds, judged by their lengths, formed layers before its relaxation, and now form a three-dimensional network."]}, "run_times": {"this_property": ["HSE06 single point with band energies, 2 runs (6 atoms): 9 s (3×3×3 k-mesh, bands at 3 k-points) and 15 s (48 k-points, bands at 6 k-points) on 16 vCPUs (Intel Xeon).", "HSE06+SOC single point with band energies (6 atoms, 3×3×3 k-mesh, bands at 3 k-points): 3.6 min on 32 vCPUs (Intel Xeon).", "Together these used 2.0 vCPU-hours."]}}